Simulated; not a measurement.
{"property": "segregation of a dopant, solute or vacancy to a planar fault", "host": "AlN", "host_structure": "wurtzite", "fault": "I1 stacking fault on (0 0 0 1)", "guest": "C on a site of Al, at a charge of +1", "series": ["Guests on sites of Al at the I1 stacking fault on (0 0 0 1) in wurtzite AlN"], "definition": "A segregation energy is that of the cell with the guest at a site, less that with it at the reference, 13.4 Å from the fault's middle. A negative one means that the fault binds the guest. The cell has a uniform background of opposite charge, and no free carriers. The record is for this charge alone, which needn't be the stable one. The fault is polar: in r²SCAN an electron's potential energy steps by −0.291 eV across it, as the height rises towards the cation face. So a positive guest lies 0.291 eV higher anywhere above the fault, until free carriers screen the step. Its energies are shifted to count from the crystal on the other side, with the repeated cell's own field taken out. Every method takes r²SCAN's step, so they agree more than they otherwise would.", "method": "r²SCAN, with plane waves and PAW, in a fixed periodic cell of 264 sites, in which the faults lie 27 Å apart and the guest 10.8 Å from its images. The learned potential PET-MAD, which knows no charge, relaxed 24 starts, with the guest or its neighbours pushed off each site. r²SCAN relaxed every atom, from each ideal site, shaken and without symmetry. The plane waves faded out smoothly about a cutoff of 510 eV, with Gaussian smearing of 0.01 eV, and energies are taken to zero width. The k-mesh was 2×2×1, shifted off Γ. The DFT code's search for lower electronic states ran on each final structure, and included magnetic ones. HSE06 and PBEsol repeated the main sites as single points on r²SCAN's structures, at 480 and 480 eV. The structures were scaled by 1.002 for PBEsol, which brings the pure host to that functional's own volume. There is no spin–orbit coupling, and no vibration or temperature. Neighbours are listed out to 2.30 Å, or to 1.22 times the nearest one's distance if that is more.", "known_errors": "No segregation energy has been checked against a measurement. Wider or longer cells moved ten guests' energies by 0.003 eV (3%) on average, and at most by 0.019. A search with about three times the starts, and harder shakes, changed one of 32 cases drawn at random by over 0.01 eV: an interstitial H, by 0.08. None of those guests had a lone pair.", "segregation_energy_on_the_site_nearest_the_fault's_middle_eV": {"r2SCAN": 0.135, "HSE06": 0.14, "PBEsol": 0.135}, "agreement": "The methods agree on the sign. They span 0.005, or 4% of their mean size.", "lowest_site_near_the_fault": {"height_ang": -3.45, "segregation_energy_eV": {"r2SCAN": 0.01, "HSE06": 0.008, "PBEsol": 0.014}}, "sites": [{"height_ang": -0.96, "segregation_energy_eV": {"r2SCAN": 0.135, "HSE06": 0.14, "PBEsol": 0.135}, "r2SCAN": {"without_the_guest": {"stacking": "cubic", "neighbours_ang": "3 N at 1.889, 1 N at 1.911", "bader_charge_e": 2.5}, "neighbours_ang": "4 N at 1.580", "move_off_the_site_ang": 0.01, "bader_charge_e": 0.99, "gap_on_a_mesh_that_misses_the_band_edges_eV": 4.63}}, {"height_ang": 1.55, "segregation_energy_eV": {"r2SCAN": 0.272, "HSE06": 0.275, "PBEsol": 0.274}, "r2SCAN": {"without_the_guest": {"stacking": "hexagonal", "neighbours_ang": "3 N at 1.893, 1 N at 1.898", "bader_charge_e": 2.5}, "neighbours_ang": "1 N at 1.569, 3 N at 1.587", "move_off_the_site_ang": 0.01, "bader_charge_e": 0.98, "gap_on_a_mesh_that_misses_the_band_edges_eV": 4.62}}, {"height_ang": -3.45, "segregation_energy_eV": {"r2SCAN": 0.01, "HSE06": 0.008, "PBEsol": 0.014}, "r2SCAN": {"without_the_guest": {"stacking": "hexagonal", "neighbours_ang": "3 N at 1.889, 1 N at 1.899", "bader_charge_e": 2.5}, "neighbours_ang": "1 N at 1.565, 3 N at 1.583", "move_off_the_site_ang": 0.02, "bader_charge_e": 1.0, "gap_on_a_mesh_that_misses_the_band_edges_eV": 4.81}}, {"height_ang": 4.04, "segregation_energy_eV": {"r2SCAN": 0.291}, "r2SCAN": {"without_the_guest": {"stacking": "hexagonal", "neighbours_ang": "3 N at 1.889, 1 N at 1.898", "bader_charge_e": 2.5}, "neighbours_ang": "1 N at 1.562, 3 N at 1.584", "move_off_the_site_ang": 0.02, "bader_charge_e": 1.0, "gap_on_a_mesh_that_misses_the_band_edges_eV": 4.51}}, {"height_ang": 11.52, "segregation_energy_eV": {"r2SCAN": 0.291}, "r2SCAN": {"without_the_guest": {"stacking": "hexagonal", "neighbours_ang": "3 N at 1.889, 1 N at 1.898", "bader_charge_e": 2.5}, "neighbours_ang": "1 N at 1.562, 3 N at 1.584", "move_off_the_site_ang": 0.02, "bader_charge_e": 1.0, "gap_on_a_mesh_that_misses_the_band_edges_eV": 4.72}}, {"height_ang": -13.41, "role": "the reference", "stands_at_eV": 0.0, "r2SCAN": {"without_the_guest": {"stacking": "hexagonal", "neighbours_ang": "3 N at 1.889, 1 N at 1.898", "bader_charge_e": 2.5}, "neighbours_ang": "1 N at 1.562, 3 N at 1.584", "move_off_the_site_ang": 0.02, "bader_charge_e": 1.0, "gap_on_a_mesh_that_misses_the_band_edges_eV": 4.77}}], "clean_fault_r2SCAN": {"energy_mJ_per_m2": 105, "expansion_along_the_normal_ang": 0.036, "volume_for_each_site_ang3": 10.42}, "perfect_crystal_r2SCAN": {"space_group": "P6_3mc (186)", "unstrained_cell_to_which_the_indices_refer": {"a_ang": 3.107, "b_ang": 3.107, "c_ang": 4.979, "alpha": 90.0, "beta": 90.0, "gamma": 120.0}, "bulk_modulus_at_fixed_shape_and_sites_GPa": 211, "unstrained_gap_eV": 4.91}, "structures_r2SCAN": {"about": "The atoms are those nearest the guest, in Å from it, with z along the fault's normal.", "cell_ang": [[9.321, -5.382, 0.0], [0.0, 10.763, 0.0], [-1.554, 0.897, 27.42]], "at_a_height_of_-0.96_ang": ["C 0.000 0.000 0.000", "N 0.000 0.000 1.579", "N 0.000 1.492 -0.522", "N -1.292 -0.746 -0.522", "N 1.292 -0.746 -0.522", "Al -1.551 0.895 2.434", "Al 1.551 0.895 2.434", "Al 0.000 -1.791 2.434", "Al 0.000 1.731 -2.498", "Al -1.499 -0.866 -2.498", "Al 1.499 -0.866 -2.498", "Al 1.557 2.633 -0.005", "Al 3.059 0.032 -0.005", "Al -1.501 -2.665 -0.005", "Al 1.501 -2.665 -0.005", "Al -3.059 0.032 -0.005", "Al -1.557 2.633 -0.005", "N 0.000 0.000 -3.150"], "at_the_reference": ["C 0.000 0.000 0.000", "N 0.000 0.000 1.562", "N 1.294 0.747 -0.525", "N 0.000 -1.494 -0.526", "N -1.294 0.747 -0.525", "Al 1.552 0.896 2.397", "Al 0.000 -1.792 2.397", "Al -1.552 0.896 2.397", "Al 1.501 0.867 -2.503", "Al 0.000 -1.733 -2.503", "Al -1.501 0.867 -2.503", "Al 1.495 2.671 -0.012", "Al 3.060 -0.041 -0.012", "Al -1.566 -2.630 -0.012", "Al 1.566 -2.630 -0.012", "Al -3.060 -0.041 -0.012", "Al -1.495 2.671 -0.012", "N 0.000 0.000 -3.152"]}, "run_times": ["r²SCAN relaxation of the perfect crystal, in the DFT code (4 atoms): 10 s on 8 vCPUs (AMD EPYC).", "r²SCAN relaxation of a fault, with single points of it and of the perfect crystal, in the DFT code, 2 runs (22 to 38 atoms): 43 to 101 s each on 16 vCPUs (AMD EPYC).", "a search of a guest's sites and forms on the learned potential PET-MAD (264 atoms): 176 s on 16 vCPUs (Intel Xeon).", "r²SCAN runs of the wide cell without a guest, in the DFT code, 2 runs (264 atoms): 21 to 72 s each on 16 vCPUs (AMD EPYC, Intel Xeon).", "r²SCAN relaxation and single point of a guest at one site, in the DFT code, 6 runs (264 atoms): 248 to 333 s each on 16 vCPUs (AMD EPYC, Intel Xeon).", "HSE06 single points on r²SCAN's structures, in the DFT code (264 atoms): 2,918 s on 32 vCPUs (AMD EPYC 9755).", "PBEsol search for the perfect crystal's volume, in the DFT code (4 atoms): 4 s on 8 vCPUs (AMD EPYC).", "PBEsol single points on r²SCAN's structures, in the DFT code, 4 runs (264 atoms): 146 to 254 s each on 16 vCPUs (AMD EPYC 9755, Intel Xeon, Intel Xeon 6975P-C)."]}